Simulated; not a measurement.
{"material": "F-43m YPtSb(110) on Pnma Sb₂S₃(100)", "family": "junctions of semiconductors and insulators", "design": {"substrate": "Sb2S3", "film": "YPtSb", "fit": 1}, "method": "One abrupt interface between two stoichiometric slabs in vacuum, at 0 K, with the film strained to the substrate. Indices are on the axes of each space group's standard setting. Each crystal was relaxed beforehand in r²SCAN+rVV10 in VASP. The learned potential PET-MAD ranked its faces and endings, and with D3 chose the arrangement, and but for magnetic metals and some other magnets set the film's thinning and inner displacements and each slab's far face, which DFT holds as they are. r²SCAN+rVV10 in our DFT code (PAW, 480 eV, dipole correction) relaxed up to 6 Å on each side of the interface, and the same atoms of each slab alone, for up to three pairs of endings. The values are those of the pair with the highest work of separation less the cost of its two cuts, which is the potential's less what the bare slabs gain in DFT. Band edges are those of the unstrained bulk crystals in HSE06, plus any spin–orbit shift from r²SCAN in VASP, lined up by the atoms' potentials in each slab's middle, and followed to the interface along any field there.", "check_against_measurements": {"summary": "The valence offsets were compared with published measurements on 103 pairs, whatever face was measured, and the conduction offsets on 40, many of them derived from measured gaps. They were 0.91 and 0.93 eV off (root mean square). Half of the valence offsets were within 0.38 eV, but 19 missed by over 1 eV, and the worst by 3.9 eV. Sorted afterwards, those with a face that is said to be made neutral by a partly filled plane, or with a warning of a field, did no better than predicting no change, and those with a gap of over 6 eV were about 1.2 eV off. The work and the dipole are unchecked. About a fifth of the library was added after this comparison: most of its magnets, ordered alloys and semimetals, every crystal of over 24 atoms, and those with Pr, Nd or a noble gas.", "properties": {"valence offset": {"bar": "missed, with a mean error in a change of 0.92 eV, against a bar of 0.35 and 1.76 for predicting no change", "least_change_taken_as_resolved": "0.95 eV"}, "conduction offset": {"bar": "missed, with a mean error in a change of 0.70 eV, against a bar of 0.35 and 1.42 for predicting no change", "least_change_taken_as_resolved": "0.95 eV"}}}, "known_limit": "Our DFT code often warns that a k-mesh, which is shifted off Γ, lacks the crystal's symmetry. For 107 bulk crystals with that warning, the HSE06 gaps were within 0.1 eV of VASP's. Its effect on the slabs is untested.", "warnings": ["Nothing tests how far the two crystals would react in time, or whether this interface could be grown. Other faces, endings or oxygen contents can give very different values."], "caution": "Some of these results are doubtful; see the notes after them.", "substrate": {"formula": "Sb2S3", "space_group": "Pnma", "lattice_lengths_A": [11.443, 3.839, 11.22], "face": "(100)", "cells_in_the_ending": 1, "outer_planes_before_relaxing": "S, SbS at 0.8 Å, SbS at 1.9 Å, SbS at 2.8 Å", "on_the_relaxed_bare_face": "each element's outermost atom lies at a depth of 0.0 Å for S and 0.7 Å for Sb", "hse06_gap_eV": 1.78, "r2scan_rvv10_gap_without_spin_orbit_coupling_eV": 1.47, "spin_orbit_coupling_included": true, "bare_ionisation_energy_eV": 5.79, "bare_electron_affinity_eV": 4.0}, "film": {"formula": "YPtSb", "space_group": "F-43m", "lattice_lengths_A": [6.566, 6.566, 6.566], "face": "(110)", "cells_in_the_ending": 1, "outer_planes_before_relaxing": "YPtSb, YPtSb at 2.3 Å", "on_the_relaxed_bare_face": "each element's outermost atom lies at a depth of 0.0 Å for Sb, 0.2 Å for Y and 0.4 Å for Pt", "note": "The lattice lengths are the unstrained crystal's, and the bare levels the strained film's.", "hse06_gap_eV": 0.64, "r2scan_rvv10_gap_without_spin_orbit_coupling_eV": 0.53, "spin_orbit_coupling_included": true, "bare_ionisation_energy_eV": 3.61, "bare_electron_affinity_eV": 2.96}, "fit": "3 cells of YPtSb(110) on 2 of Sb₂S₃(100), with [1-1-2] along [010], in 86.1 Å² and 170 atoms; the film is strained by −1.3% and −4.5% in the plane and +2.8% along its normal", "values": {"valence_offset_eV": 1.41, "conduction_offset_eV": 0.26, "work_of_separation_J_per_m2": 1.06, "shortest_distance_across_A": 2.38, "interface_dipole_eV": -0.78, "alignment": "staggered (type II), with the lower conduction edge in Sb₂S₃ and the higher valence edge in YPtSb"}, "standard_errors": {}, "definitions": {"valence_offset_eV": "The film's valence edge less the substrate's.", "conduction_offset_eV": "The film's conduction edge less the substrate's.", "work_of_separation_J_per_m2": "The energy to part the interface into two relaxed slabs, with the film still strained.", "shortest_distance_across_A": "The shortest distance between an atom of the substrate and one of the film.", "interface_dipole_eV": "How far joining raises the film's levels against the substrate's, from where a common vacuum level puts them."}, "search": ["the learned potential PET-MAD, with D3's dispersion, relaxed 32 placings, and has a work of separation of 1.09 J/m² for this one", "Sb₂S₃ ends, before relaxing and in one cell of its face, in S, SbS at 0.8 Å, SbS at 1.9 Å, SbS at 2.8 Å", "YPtSb ends, before relaxing and in one cell of its face, in YPtSb, YPtSb at 2.3 Å"], "other_endings": [], "bonding": "shortest distance across 2.38 Å (Pt–S, the film's atom first); contacts within 1.17 times their covalent radii and 0.7 Å of both atoms' shortest: Pt–S 2.3 per nm² at 2.38–2.61 Å, Sb–S 1.2 per nm² at 2.60 Å, Pt–Sb 1.2 per nm² at 2.66 Å, Y–S 4.6 per nm² at 2.69–2.74 Å, Y–Sb 1.2 per nm² at 3.33 Å", "structure": {"cell_A": [[7.678, 0.0, 0.0], [0.0, 11.22, 0.0], [0.0, 0.0, 60.48]], "symbols": "S Sb S S Sb Sb S S Sb S S Sb S S Sb Sb S S Sb S S Sb S S Sb Sb S S Sb S S Sb S S Sb Sb S S Sb S S Sb S S Sb Sb S S Sb S S Sb S S Sb Sb S S Sb S S Sb S S Sb Sb S S Sb S S Sb S S Sb Sb S S Sb S Y Pt Sb Y Pt Sb Y Pt Sb Y Pt Sb Y Pt Sb Y Pt Sb Y Pt Sb Y Pt Sb Y Pt Sb Y Pt Sb Y Pt Sb Y Pt Sb Y Pt Sb Y Pt Sb Y Pt Sb Y Pt Sb Y Pt Sb Y Pt Sb Y Pt Sb Y Pt Sb Y Pt Sb Y Pt Sb Y Pt Sb Y Pt Sb Y Pt Sb Y Pt Sb Y Pt Sb Y Pt Sb Y Pt Sb Y Pt Sb", "substrate_atoms": 80, "positions_from_the_learned_potential_A": [[0.95, 2.08, 7.45], [2.87, 0.43, 8.14], [2.87, 4.95, 8.19], [0.96, 9.77, 9.26], [0.95, 3.83, 9.38], [2.87, 7.6, 10.13], [2.87, 1.31, 10.41], [0.95, 6.25, 11.16], [0.95, 10.8, 11.5], [2.87, 9.02, 12.18], [0.96, 3.47, 13.18], [2.88, 5.22, 13.83], [2.88, 0.68, 14.1], [0.96, 6.98, 14.95], [0.96, 1.95, 15.2], [2.88, 9.27, 15.85], [2.88, 4.24, 16.1], [0.96, 10.54, 16.94], [0.96, 6.0, 17.22], [2.88, 7.75, 17.87], [0.96, 2.14, 18.9], [2.88, 0.39, 19.55], [2.88, 4.93, 19.82], [0.96, 9.85, 20.67], [0.96, 3.66, 20.92], [2.88, 7.56, 21.57], [2.88, 1.37, 21.82], [0.96, 6.29, 22.67], [0.96, 10.83, 22.94], [2.88, 9.08, 23.59], [1.05, 3.53, 24.7], [2.87, 5.38, 25.28], [2.95, 0.66, 25.63], [0.88, 6.99, 26.42], [0.95, 1.97, 26.68], [3.15, 9.79, 27.48], [2.87, 4.34, 27.65], [1.24, 10.69, 28.63], [0.93, 5.7, 28.48], [2.82, 7.74, 29.24], [4.79, 2.08, 7.45], [6.71, 0.43, 8.14], [6.71, 4.95, 8.19], [4.79, 9.77, 9.26], [4.79, 3.83, 9.38], [6.71, 7.6, 10.13], [6.71, 1.31, 10.41], [4.79, 6.25, 11.16], [4.79, 10.8, 11.5], [6.71, 9.02, 12.18], [4.8, 3.47, 13.18], [6.72, 5.22, 13.83], [6.72, 0.68, 14.1], [4.8, 6.98, 14.95], [4.8, 1.95, 15.2], [6.72, 9.27, 15.85], [6.72, 4.24, 16.1], [4.8, 10.54, 16.94], [4.8, 6.0, 17.22], [6.72, 7.75, 17.87], [4.8, 2.14, 18.9], [6.72, 0.39, 19.55], [6.72, 4.93, 19.82], [4.8, 9.85, 20.67], [4.8, 3.66, 20.92], [6.72, 7.56, 21.57], [6.72, 1.37, 21.82], [4.8, 6.29, 22.67], [4.8, 10.83, 22.94], [6.72, 9.08, 23.59], [4.74, 3.6, 24.56], [6.74, 5.37, 25.29], [6.76, 0.73, 25.55], [4.9, 6.97, 26.46], [4.89, 2.07, 26.48], [5.44, 0.05, 28.88], [6.76, 4.13, 27.55], [3.84, 1.72, 29.86], [4.74, 6.16, 28.77], [6.39, 8.14, 29.55], [1.54, 3.3, 52.94], [1.63, 0.45, 52.74], [6.73, 5.18, 53.03], [5.39, 3.28, 50.52], [0.34, 4.2, 50.55], [0.31, 1.44, 50.53], [1.54, 3.29, 48.15], [1.59, 0.48, 48.15], [6.72, 5.17, 48.15], [2.82, 10.77, 45.77], [0.31, 4.22, 45.77], [0.32, 1.43, 45.77], [1.54, 3.29, 43.38], [1.59, 0.48, 43.38], [6.72, 5.17, 43.38], [5.38, 3.29, 41.0], [0.31, 4.22, 41.0], [0.32, 1.43, 41.0], [1.54, 3.29, 38.61], [1.59, 0.48, 38.61], [4.16, 1.43, 38.61], [5.38, 3.29, 36.22], [0.31, 4.22, 36.22], [0.32, 1.43, 36.22], [1.55, 3.25, 33.88], [1.64, 0.44, 33.72], [6.71, 5.18, 33.86], [5.35, 3.4, 31.33], [0.34, 4.21, 31.64], [0.2, 1.51, 31.48], [4.1, 7.04, 52.94], [4.19, 4.19, 52.74], [1.61, 8.92, 53.03], [0.27, 7.02, 50.52], [2.9, 7.94, 50.55], [2.87, 5.18, 50.53], [4.1, 7.03, 48.15], [4.15, 4.22, 48.15], [1.6, 8.91, 48.15], [5.38, 3.29, 45.77], [2.87, 7.96, 45.77], [2.88, 5.17, 45.77], [4.1, 7.03, 43.38], [4.15, 4.22, 43.38], [1.6, 8.91, 43.38], [0.26, 7.03, 41.0], [2.87, 7.96, 41.0], [2.88, 5.17, 41.0], [4.1, 7.03, 38.61], [4.15, 4.22, 38.61], [6.72, 5.17, 38.61], [0.26, 7.03, 36.22], [2.87, 7.96, 36.22], [2.88, 5.17, 36.22], [4.11, 6.97, 33.91], [4.19, 4.15, 33.83], [1.63, 8.92, 33.8], [0.23, 7.01, 31.44], [2.84, 7.98, 31.58], [2.87, 5.15, 31.57], [6.65, 10.78, 52.94], [6.75, 7.93, 52.74], [4.17, 1.44, 53.03], [2.83, 10.76, 50.52], [5.46, 0.46, 50.55], [5.43, 8.92, 50.53], [6.66, 10.77, 48.15], [6.71, 7.96, 48.15], [4.16, 1.43, 48.15], [0.26, 7.03, 45.77], [5.43, 0.48, 45.77], [5.44, 8.91, 45.77], [6.66, 10.77, 43.38], [6.71, 7.96, 43.38], [4.16, 1.43, 43.38], [2.82, 10.77, 41.0], [5.43, 0.48, 41.0], [5.44, 8.91, 41.0], [6.66, 10.77, 38.61], [6.71, 7.96, 38.61], [1.6, 8.91, 38.61], [2.82, 10.77, 36.22], [5.43, 0.48, 36.22], [5.44, 8.91, 36.22], [6.71, 10.81, 33.87], [6.72, 7.98, 33.79], [4.15, 1.39, 33.84], [2.5, 10.82, 30.99], [5.31, 0.41, 31.54], [5.28, 9.0, 31.68]], "relaxed_positions_A": [[0.95, 2.08, 7.45], [2.87, 0.43, 8.14], [2.87, 4.95, 8.19], [0.96, 9.77, 9.26], [0.95, 3.83, 9.38], [2.87, 7.6, 10.13], [2.87, 1.31, 10.41], [0.95, 6.25, 11.16], [0.95, 10.8, 11.5], [2.87, 9.02, 12.18], [0.96, 3.47, 13.18], [2.88, 5.22, 13.83], [2.88, 0.68, 14.1], [0.96, 6.98, 14.95], [0.96, 1.95, 15.2], [2.88, 9.27, 15.85], [2.88, 4.24, 16.1], [0.96, 10.54, 16.94], [0.96, 6.0, 17.22], [2.88, 7.75, 17.87], [0.96, 2.14, 18.9], [2.88, 0.39, 19.55], [2.88, 4.93, 19.82], [0.96, 9.85, 20.67], [0.96, 3.66, 20.92], [2.88, 7.56, 21.57], [2.88, 1.37, 21.82], [0.96, 6.29, 22.67], [0.96, 10.83, 22.94], [2.88, 9.08, 23.59], [1.0, 3.52, 24.69], [2.77, 5.34, 25.29], [2.91, 0.63, 25.55], [0.84, 6.97, 26.45], [0.96, 1.91, 26.65], [3.13, 9.69, 27.54], [2.85, 4.31, 27.65], [1.24, 10.68, 28.63], [0.89, 5.61, 28.48], [2.76, 7.73, 29.27], [4.79, 2.08, 7.45], [6.71, 0.43, 8.14], [6.71, 4.95, 8.19], [4.79, 9.77, 9.26], [4.79, 3.83, 9.38], [6.71, 7.6, 10.13], [6.71, 1.31, 10.41], [4.79, 6.25, 11.16], [4.79, 10.8, 11.5], [6.71, 9.02, 12.18], [4.8, 3.47, 13.18], [6.72, 5.22, 13.83], [6.72, 0.68, 14.1], [4.8, 6.98, 14.95], [4.8, 1.95, 15.2], [6.72, 9.27, 15.85], [6.72, 4.24, 16.1], [4.8, 10.54, 16.94], [4.8, 6.0, 17.22], [6.72, 7.75, 17.87], [4.8, 2.14, 18.9], [6.72, 0.39, 19.55], [6.72, 4.93, 19.82], [4.8, 9.85, 20.67], [4.8, 3.66, 20.92], [6.72, 7.56, 21.57], [6.72, 1.37, 21.82], [4.8, 6.29, 22.67], [4.8, 10.83, 22.94], [6.72, 9.08, 23.59], [4.7, 3.6, 24.54], [6.64, 5.42, 25.32], [6.75, 0.67, 25.51], [4.85, 6.99, 26.46], [4.85, 2.03, 26.4], [5.44, -0.07, 28.94], [6.71, 4.11, 27.53], [3.89, 1.74, 29.83], [4.76, 6.23, 28.82], [6.36, 8.2, 29.53], [1.57, 3.32, 52.95], [1.66, 0.47, 52.75], [6.76, 5.21, 53.05], [5.42, 3.3, 50.53], [0.37, 4.22, 50.57], [0.34, 1.46, 50.54], [1.57, 3.32, 48.17], [1.62, 0.51, 48.17], [6.75, 5.19, 48.17], [2.85, 10.8, 45.78], [0.34, 4.25, 45.78], [0.35, 1.45, 45.78], [1.57, 3.32, 43.4], [1.62, 0.51, 43.39], [6.75, 5.19, 43.4], [5.41, 3.32, 41.01], [0.34, 4.25, 41.01], [0.35, 1.45, 41.01], [1.57, 3.32, 38.62], [1.62, 0.51, 38.62], [4.19, 1.45, 38.62], [5.41, 3.32, 36.24], [0.34, 4.25, 36.24], [0.35, 1.45, 36.24], [1.57, 3.28, 33.88], [1.68, 0.48, 33.79], [6.72, 5.23, 33.84], [5.33, 3.41, 31.37], [0.31, 4.28, 31.67], [0.24, 1.56, 31.48], [4.13, 7.06, 52.95], [4.22, 4.21, 52.75], [1.64, 8.95, 53.05], [0.3, 7.04, 50.53], [2.93, 7.96, 50.57], [2.9, 5.2, 50.54], [4.13, 7.06, 48.17], [4.18, 4.25, 48.17], [1.63, 8.93, 48.17], [5.41, 3.32, 45.78], [2.9, 7.99, 45.78], [2.91, 5.19, 45.78], [4.13, 7.06, 43.4], [4.18, 4.25, 43.39], [1.63, 8.93, 43.4], [0.29, 7.06, 41.01], [2.9, 7.99, 41.01], [2.91, 5.19, 41.01], [4.13, 7.06, 38.62], [4.18, 4.25, 38.62], [6.75, 5.19, 38.62], [0.29, 7.06, 36.24], [2.9, 7.99, 36.24], [2.91, 5.19, 36.24], [4.12, 7.0, 33.93], [4.22, 4.17, 33.88], [1.64, 8.97, 33.82], [0.28, 7.08, 31.4], [2.85, 8.03, 31.63], [2.89, 5.19, 31.6], [6.69, 10.8, 52.95], [6.78, 7.95, 52.75], [4.2, 1.47, 53.05], [2.86, 10.78, 50.53], [5.49, 0.48, 50.57], [5.46, 8.94, 50.54], [6.69, 10.8, 48.17], [6.74, 7.99, 48.17], [4.19, 1.45, 48.17], [0.29, 7.06, 45.78], [5.46, 0.51, 45.78], [5.47, 8.93, 45.78], [6.69, 10.8, 43.4], [6.74, 7.99, 43.39], [4.19, 1.45, 43.4], [2.85, 10.8, 41.01], [5.46, 0.51, 41.01], [5.47, 8.93, 41.01], [6.69, 10.8, 38.62], [6.74, 7.99, 38.62], [1.63, 8.93, 38.62], [2.85, 10.8, 36.24], [5.46, 0.51, 36.24], [5.47, 8.93, 36.24], [6.75, 10.84, 33.87], [6.74, 8.0, 33.82], [4.18, 1.41, 33.84], [2.52, 10.88, 30.99], [5.36, 0.44, 31.56], [5.27, 9.02, 31.74]], "largest_force_eV_per_A": 0.025}, "notes_on_the_results": {"warnings": ["Alone, the slab of YPtSb has states deep in its gap, as a face that isn't fully reconstructed does. Its bare levels, the dipole and the work may therefore be far from a real surface's, and so may the line-up where the crystals hardly bond.", "The joined cell has rearranged, moving an atom of S in Sb₂S₃ by 3.0 Å, and another search could end elsewhere.", "The crystals have begun to react or mix, and the values include that. These atoms have lost at least half of their shortest bonds to their own crystal, and are bonded to the other: 1 S of Sb₂S₃ (from Sb to Pt)."]}, "run_times": ["structure search with the learned potential PET-MAD and D3 (170 atoms): 291 s on 16 vCPUs (AMD EPYC).", "r²SCAN+rVV10 potentials and edges of a bulk crystal in our DFT code, 2 runs (3 to 20 atoms): 6 s each on 16 vCPUs (AMD EPYC).", "HSE06 band edges of a bulk crystal in our DFT code, 2 runs (3 to 20 atoms): 9 to 18 s each on 16 vCPUs (AMD EPYC).", "r²SCAN+rVV10 relaxation of a slab in our DFT code, 3 runs (80 to 170 atoms): 48 to 1,473 s each on 16 vCPUs (AMD EPYC, Intel Xeon).", "r²SCAN+rVV10 single point of a slab in our DFT code, 3 runs (80 to 170 atoms): 40 to 628 s each on 16 vCPUs (AMD EPYC, Intel Xeon)."]}